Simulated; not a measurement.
{"series": "Adsorption of water and the alcohols, ROH, on fluorinated bixbyite Y₂O₃(111), with 3.1 bridging F per nm²", "what_changes": "the group R", "about": "These values are gathered from the members' own records, and the series may have further members that aren't given here. A pair of members is compared in the methods that have both. The methods disagree on it if two put it in opposite orders, each by more than any stated margin, and it's otherwise too close to tell if one is within that margin. Signs are counted likewise. A percentage is null where the mean size is within the margin. Agreement between methods doesn't show that they're right.", "quantities": [{"quantity": "adsorption energy, in eV", "methods_and_checks": ["Plane-wave PAW DFT, with one adsorbate in a periodic slab's cell. A learned potential proposed the poses, r²SCAN+rVV10 relaxed the best, and the other functionals took its lowest structure, which they relaxed again on metals and left as it was elsewhere, so another form may be lower in them. Each value is for the lowest structure found in which the adsorbate stays whole, counted from the clean slab and the free adsorbate, and is negative for binding. A member that reacted in every start, or in effect in its lowest structure, is missing. Reactions weren't searched for and no barrier was calculated, so a member with no remark on a lower product may be only metastable too. Members can also differ in their cell, as each one's coverage shows, and unlike surfaces in their slab's thickness and in how fully they're ended."], "members": [{"member": "H2O", "note": "0.5 per nm²; O bonded to the surface's Y at 2.42 Å, hydrogen-bonded; its class is unchecked against measurements", "r²SCAN+rVV10": -1.1, "rev-vdW-DF2": -1.01, "RPBE-D3": -0.94, "HSE06-D3": -1.12, "ωB97M-V": -1.07}, {"member": "MeOH", "note": "0.5 per nm²; O bonded to the surface's Y at 2.41 Å, hydrogen-bonded; its class is unchecked against measurements", "r²SCAN+rVV10": -1.18, "rev-vdW-DF2": -1.1, "RPBE-D3": -1.03, "HSE06-D3": -1.24, "ωB97M-V": -1.17}, {"member": "EtOH", "note": "0.5 per nm²; O bonded to the surface's Y at 2.41 Å, hydrogen-bonded; its class is unchecked against measurements", "r²SCAN+rVV10": -1.26, "rev-vdW-DF2": -1.17, "RPBE-D3": -1.14, "HSE06-D3": -1.35, "ωB97M-V": -1.26}], "agreement": {"margin": 0.05, "all methods": {"on_each_member's_sign": {"agree": 3, "disagree": 0}, "on_each_pair's_order": {"agree": 3, "disagree": 0}}, "rev-vdW-DF2 against r²SCAN+rVV10": {"on_each_member's_sign": {"agree": 3, "disagree": 0}, "on_each_pair's_order": {"agree": 3, "disagree": 0}, "mean_difference": 0.0867, "mean_absolute_difference_as_percent_of_the_mean_size": 7.3, "mean_absolute_difference_in_changes_between_members_as_percent_of_their_mean_size": 6.3}, "RPBE-D3 against r²SCAN+rVV10": {"on_each_member's_sign": {"agree": 3, "disagree": 0}, "on_each_pair's_order": {"agree": 3, "disagree": 0}, "mean_difference": 0.143, "mean_absolute_difference_as_percent_of_the_mean_size": 12.1, "mean_absolute_difference_in_changes_between_members_as_percent_of_their_mean_size": 25.0}, "HSE06-D3 against r²SCAN+rVV10": {"on_each_member's_sign": {"agree": 3, "disagree": 0}, "on_each_pair's_order": {"agree": 3, "disagree": 0}, "mean_difference": -0.0567, "mean_absolute_difference_as_percent_of_the_mean_size": 4.8, "mean_absolute_difference_in_changes_between_members_as_percent_of_their_mean_size": 43.8}, "ωB97M-V against r²SCAN+rVV10": {"on_each_member's_sign": {"agree": 3, "disagree": 0}, "on_each_pair's_order": {"agree": 3, "disagree": 0}, "mean_difference": 0.0133, "mean_absolute_difference_as_percent_of_the_mean_size": 1.1, "mean_absolute_difference_in_changes_between_members_as_percent_of_their_mean_size": 18.8}}}]}